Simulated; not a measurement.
{"material": "Fd-3m ZnCr₂O₄(100) on R-3m Ba₂NF(10-14)", "family": "junctions of semiconductors and insulators", "design": {"substrate": "Ba2NF", "film": "ZnCr2O4", "fit": 1}, "method": "One abrupt interface between two stoichiometric slabs in vacuum, at 0 K, with the film strained to the substrate. Indices are on the axes of each space group's standard setting. Each crystal was relaxed beforehand in r²SCAN+rVV10 in VASP. The learned potential PET-MAD ranked its faces and endings, and with D3 chose the arrangement, and but for magnetic metals and some other magnets set the film's thinning and inner displacements and each slab's far face, which DFT holds as they are. r²SCAN+rVV10 in our DFT code (PAW, 480 eV, dipole correction) relaxed up to 6 Å on each side of the interface, and the same atoms of each slab alone, for up to three pairs of endings. The values are those of the pair with the highest work of separation less the cost of its two cuts, which is the potential's less what the bare slabs gain in DFT. Band edges are those of the unstrained bulk crystals in HSE06, plus any spin–orbit shift from r²SCAN in VASP, lined up by the atoms' potentials in each slab's middle, and followed to the interface along any field there.", "check_against_measurements": {"summary": "The valence offsets were compared with published measurements on 103 pairs, whatever face was measured, and the conduction offsets on 40, many of them derived from measured gaps. They were 0.91 and 0.93 eV off (root mean square). Half of the valence offsets were within 0.38 eV, but 19 missed by over 1 eV, and the worst by 3.9 eV. Sorted afterwards, those with a face that is said to be made neutral by a partly filled plane, or with a warning of a field, did no better than predicting no change, and those with a gap of over 6 eV were about 1.2 eV off. The work and the dipole are unchecked. About a fifth of the library was added after this comparison: most of its magnets, ordered alloys and semimetals, every crystal of over 24 atoms, and those with Pr, Nd or a noble gas.", "properties": {"valence offset": {"bar": "missed, with a mean error in a change of 0.92 eV, against a bar of 0.35 and 1.76 for predicting no change", "least_change_taken_as_resolved": "0.95 eV"}, "conduction offset": {"bar": "missed, with a mean error in a change of 0.70 eV, against a bar of 0.35 and 1.42 for predicting no change", "least_change_taken_as_resolved": "0.95 eV"}}}, "known_limit": "Our DFT code often warns that a k-mesh, which is shifted off Γ, lacks the crystal's symmetry. For 107 bulk crystals with that warning, the HSE06 gaps were within 0.1 eV of VASP's. Its effect on the slabs is untested.", "warnings": ["HSE06 can miss a magnet's gap by over 1 eV. It makes those of iron(III)'s and chromium(III)'s oxides too wide, and those of manganese(II)'s compounds too narrow.", "Nothing tests how far the two crystals would react in time, or whether this interface could be grown. Other faces, endings or oxygen contents can give very different values."], "caution": "Some of these results are doubtful; see the notes after them.", "substrate": {"formula": "Ba2NF", "space_group": "R-3m", "lattice_lengths_A": [3.977, 3.977, 19.709], "face": "(10-14)", "cells_in_the_ending": 1, "outer_planes_before_relaxing": "Ba₂NF, Ba₂NF at 2.9 Å", "on_the_relaxed_bare_face": "each element's outermost atom lies at a depth of 0.0 Å for Ba, 0.2 Å for F and 0.4 Å for N", "hse06_gap_eV": 1.84, "r2scan_rvv10_gap_without_spin_orbit_coupling_eV": 1.1, "spin_orbit_coupling_included": true, "bare_ionisation_energy_eV": 2.84, "bare_electron_affinity_eV": 1.0}, "film": {"formula": "ZnCr2O4", "space_group": "Fd-3m", "lattice_lengths_A": [8.343, 8.343, 8.243], "face": "(100)", "cells_in_the_ending": 1, "outer_planes_before_relaxing": "CrO₂, Zn at 1.1 Å, Cr₂O₄ at 2.2 Å (the cut goes through a plane of Cr₂O₄, and leaves it partly filled, with CrO₂)", "on_the_relaxed_bare_face": "each element's outermost atom lies at a depth of 0.0 Å for O, 0.8 Å for Cr and 1.1 Å for Zn", "space_group_note": "The group is that without the spins. The cell was relaxed in a magnetic order of lower symmetry.", "note": "The lattice lengths are the unstrained crystal's, and the bare levels the strained film's.", "hse06_gap_eV": 4.26, "r2scan_rvv10_gap_without_spin_orbit_coupling_eV": 2.34, "spin_orbit_coupling_included": false, "bare_ionisation_energy_eV": 8.2, "bare_electron_affinity_eV": 3.95}, "fit": "2 cells of ZnCr₂O₄(100) on 2 of Ba₂NF(10-14), with [001] along [1-210], in 63.7 Å² and 190 atoms; the film is strained by −3.5% and −3.9% in the plane and +4.5% along its normal", "values": {"valence_offset_eV": -1.64, "conduction_offset_eV": 0.78, "work_of_separation_J_per_m2": 2.02, "shortest_distance_across_A": 1.75, "interface_dipole_eV": 3.73, "alignment": "straddling (type I), with the lower conduction edge in Ba₂NF and the higher valence edge in Ba₂NF"}, "standard_errors": {"work_of_separation_J_per_m2": 0.16, "valence_offset_eV": 0.16, "conduction_offset_eV": 0.16, "interface_dipole_eV": 0.53, "shortest_distance_across_A": 0.05}, "definitions": {"valence_offset_eV": "The film's valence edge less the substrate's.", "conduction_offset_eV": "The film's conduction edge less the substrate's.", "work_of_separation_J_per_m2": "The energy to part the interface into two relaxed slabs, with the film still strained.", "shortest_distance_across_A": "The shortest distance between an atom of the substrate and one of the film.", "interface_dipole_eV": "How far joining raises the film's levels against the substrate's, from where a common vacuum level puts them.", "standard_errors": "Rough allowances for tied endings, a field in a slab, charge in r²SCAN's bands or a semimetal's gap on the k-mesh. They aren't statistical, and leave out the method's own error."}, "search": ["the learned potential PET-MAD, with D3's dispersion, relaxed 32 placings of 2 pairs of endings, and has a work of separation of 1.70 J/m² for this one", "Ba₂NF ends, before relaxing and in one cell of its face, in Ba₂NF, Ba₂NF at 2.9 Å", "ZnCr₂O₄ ends, before relaxing and in one cell of its face, in CrO₂, Zn at 1.1 Å, Cr₂O₄ at 2.2 Å (the cut goes through a plane of Cr₂O₄, and leaves it partly filled, with CrO₂)", "the potential has no spin, and was given Ga in place of Cr"], "other_endings": ["in the same DFT with ZnCr₂O₄ ending in another arrangement of the same planes, which ranks 0.05 J/m² behind: valence offset −1.97 eV, conduction offset +0.45 eV, dipole +2.67 eV and work of separation 1.69 J/m², with a bare ionisation energy of 7.48 eV for ZnCr₂O₄ and Cr–N nearest across (its joined cell's furthest atom, of O, moved 2.02 Å; less sure, for a field in a slab, next to no gap in the joined cell, states deep in a bare slab's gap, a rearranged joined cell, a rearranged bare slab and moments that reversed or collapsed)", "another pair of endings ties with the first, in this ranking or in the potential's alone, so its values could have come first"], "bonding": "shortest distance across 1.75 Å (Cr–N, the film's atom first); contacts within 1.17 times their covalent radii and 0.7 Å of both atoms' shortest: Cr–N 1.6 per nm² at 1.75 Å, Cr–F 1.6 per nm² at 2.07 Å, O–Ba 12.5 per nm² at 2.54–3.01 Å", "magnetism": ["bulk ZnCr₂O₄ is antiferromagnetic, with 2.8 µB on Cr, which came lowest from 2 collinear starts in VASP's r²SCAN before it was relaxed, by 16 meV for each magnetic atom; longer and non-collinear orders weren't tried, and the real crystal's may differ", "in our DFT code's spheres, which differ from VASP's, its magnetic atoms nearest the interface have 2.0 to 2.7 µB on Cr, against 2.0 µB on Cr at the bare face; inside the slab they have 2.3 to 2.4 µB on Cr", "ZnCr₂O₄'s cells are counted as magnetic ones, and its slab's moments needn't cancel", "ZnCr₂O₄'s edges leave out spin–orbit coupling", "with spins started as in the bulk, the joined cell has 0.0 µB, and its parts 0.0"], "moments_of_the_structures_atoms_bohr_magnetons": [-0.0, 0.0, 0.0, 0.0, 0.0, -0.0, 0.0, -0.0, 0.0, 0.0, 0.0, 0.0, -0.0, 0.0, 0.0, -0.0, -0.0, 0.0, -0.0, 0.0, 0.0, 0.0, 0.01, -0.0, -0.0, -0.0, -0.0, 0.04, -0.01, 0.19, -0.0, -0.01, 0.0, 0.0, -0.0, 0.0, 0.0, -0.0, 0.0, 0.0, 0.0, 0.0, -0.0, 0.0, -0.0, 0.0, -0.0, -0.0, 0.0, 0.0, -0.0, -0.0, 0.0, 0.0, 0.0, -0.0, -0.0, -0.0, -0.0, -0.0, -0.02, 0.78, -0.01, -0.01, -0.09, 2.07, -0.08, 0.0, 0.01, 0.01, 2.25, -2.27, 0.01, 0.01, 0.0, 0.01, 0.01, 2.3, -2.31, 0.0, 0.01, 0.0, -0.0, 0.0, 2.34, -2.35, -0.0, 0.0, 0.0, -0.01, 0.01, 2.33, -2.33, -0.01, 0.01, 0.0, -0.01, 0.01, 2.35, -2.35, -0.01, 0.01, 0.0, -0.01, 0.01, 2.32, -2.33, -0.01, 0.01, -0.0, -0.01, 0.01, 2.35, -2.35, -0.01, -0.0, -0.0, -0.01, -0.0, 2.32, -2.3, -0.01, -0.02, -0.0, -0.01, -2.73, -0.02, -0.09, 2.07, -0.08, 0.0, 0.01, 0.01, 2.25, -2.27, 0.01, 0.01, 0.0, 0.01, 0.01, 2.3, -2.31, 0.0, 0.01, 0.0, -0.0, 0.0, 2.34, -2.35, -0.0, 0.0, 0.0, -0.01, 0.01, 2.33, -2.33, -0.01, 0.01, 0.0, -0.0, 0.01, 2.35, -2.35, -0.01, 0.01, -0.0, -0.01, 0.01, 2.32, -2.33, -0.01, 0.01, -0.0, -0.01, 0.01, 2.34, -2.35, -0.01, 0.0, -0.0, -0.01, -0.01, 2.33, -2.34, 0.0, -0.02, -0.0, 0.01, -1.96, 0.0], "structure": {"cell_A": [[7.954, 0.0, 0.0], [0.0, 8.015, 0.0], [0.0, 0.0, 56.0]], "symbols": "Ba N F Ba Ba N F Ba Ba N F Ba Ba N F Ba Ba N F Ba Ba N F Ba Ba N F Ba Ba N F Ba Ba N F Ba Ba N F Ba Ba N F Ba Ba N F Ba Ba N F Ba Ba N F Ba Ba N F Ba Ba N F Ba O Cr O Zn O O Cr Cr O O Zn O O Cr Cr O O Zn O O Cr Cr O O Zn O O Cr Cr O O Zn O O Cr Cr O O Zn O O Cr Cr O O Zn O O Cr Cr O O Zn O O Cr Cr O O Zn O Cr O O Cr O Zn O O Cr Cr O O Zn O O Cr Cr O O Zn O O Cr Cr O O Zn O O Cr Cr O O Zn O O Cr Cr O O Zn O O Cr Cr O O Zn O O Cr Cr O O Zn O O Cr Cr O O Zn O Cr O", "substrate_atoms": 64, "positions_from_the_learned_potential_A": [[0.0, 0.51, 6.83], [1.99, 2.2, 7.18], [2.0, 6.34, 7.02], [3.97, 4.15, 7.06], [1.98, 2.36, 9.72], [3.98, 4.27, 9.74], [3.98, 0.23, 9.63], [1.99, 6.12, 9.84], [0.0, 4.28, 12.54], [1.99, 6.17, 12.62], [1.99, 2.16, 12.62], [3.98, 0.04, 12.7], [1.99, 6.25, 15.37], [3.98, 0.12, 15.45], [3.98, 4.13, 15.45], [1.99, 2.01, 15.53], [0.0, 0.21, 18.19], [1.99, 2.1, 18.27], [1.99, 6.1, 18.27], [3.98, 3.98, 18.35], [1.99, 2.18, 21.01], [3.98, 4.07, 21.09], [3.98, 0.06, 21.09], [1.99, 5.96, 21.17], [0.0, 4.12, 23.89], [1.96, 5.98, 23.86], [1.97, 1.96, 23.82], [3.92, 7.9, 23.97], [2.01, 5.94, 26.86], [7.92, 7.91, 26.75], [0.36, 3.67, 26.5], [2.23, 1.75, 27.25], [3.98, 0.51, 6.83], [5.97, 2.2, 7.18], [5.98, 6.34, 7.02], [7.95, 4.15, 7.06], [5.96, 2.36, 9.72], [7.95, 4.27, 9.74], [0.01, 0.23, 9.63], [5.96, 6.12, 9.84], [3.98, 4.28, 12.54], [5.97, 6.17, 12.62], [5.97, 2.16, 12.62], [7.95, 0.04, 12.7], [5.97, 6.25, 15.37], [7.95, 0.12, 15.45], [7.95, 4.13, 15.45], [5.97, 2.01, 15.53], [3.98, 0.21, 18.19], [5.97, 2.1, 18.27], [5.97, 6.1, 18.27], [7.95, 3.98, 18.35], [5.97, 2.18, 21.01], [7.95, 4.07, 21.09], [7.95, 0.06, 21.09], [5.97, 5.96, 21.17], [3.95, 4.14, 23.84], [5.97, 5.99, 23.91], [6.0, 1.99, 24.01], [0.01, 7.84, 24.1], [5.74, 6.18, 26.81], [4.06, 0.07, 26.44], [3.97, 3.91, 26.6], [5.94, 1.85, 26.88], [4.41, 7.79, 49.17], [2.05, 4.13, 48.7], [3.77, 4.39, 48.74], [3.51, 7.22, 47.66], [4.06, 2.06, 46.78], [2.14, 3.85, 46.74], [2.24, 1.97, 46.39], [4.18, 3.96, 46.92], [4.26, 5.88, 46.45], [6.1, 4.03, 46.59], [1.08, 4.98, 45.53], [4.2, 3.97, 44.61], [6.08, 5.82, 44.5], [6.08, 3.87, 44.42], [4.11, 5.87, 44.44], [4.05, 7.83, 44.3], [6.16, 1.94, 44.28], [3.18, 2.94, 43.34], [4.07, 5.95, 42.4], [6.15, 3.82, 42.39], [2.13, 5.89, 42.25], [0.14, 3.88, 42.25], [4.16, 1.81, 42.11], [2.09, 3.95, 42.11], [5.11, 4.88, 41.15], [4.16, 7.97, 40.22], [2.08, 5.8, 40.22], [2.13, 3.88, 40.07], [4.12, 1.88, 40.07], [4.07, 3.8, 39.93], [2.17, 1.96, 39.93], [3.12, 6.89, 38.99], [4.07, 1.94, 38.04], [2.17, 3.82, 38.04], [2.13, 1.88, 37.9], [4.12, 3.88, 37.89], [4.16, 5.82, 37.75], [6.06, 3.95, 37.75], [1.13, 4.88, 36.8], [4.16, 3.97, 35.87], [6.06, 5.8, 35.86], [6.1, 3.88, 35.72], [4.12, 5.89, 35.72], [4.07, 7.81, 35.57], [6.15, 1.96, 35.57], [3.06, 2.94, 34.66], [4.06, 5.95, 33.69], [6.18, 3.81, 33.65], [2.13, 5.88, 33.55], [0.16, 3.87, 33.59], [4.16, 1.82, 33.49], [2.06, 3.95, 33.32], [5.21, 5.02, 32.49], [4.14, 0.01, 31.43], [2.0, 5.85, 31.51], [2.06, 3.93, 31.16], [4.02, 1.94, 31.63], [4.11, 3.86, 31.27], [2.22, 2.02, 31.15], [2.6, 7.4, 30.51], [2.47, 4.2, 29.18], [4.22, 4.15, 29.43], [5.82, 3.77, 28.83], [0.43, 3.78, 49.17], [6.03, 0.12, 48.7], [7.75, 0.38, 48.74], [7.48, 3.21, 47.66], [0.08, 6.07, 46.78], [6.12, 7.85, 46.74], [6.22, 5.98, 46.39], [0.2, 7.97, 46.92], [0.28, 1.87, 46.45], [2.13, 0.02, 46.59], [5.05, 0.97, 45.53], [0.22, 7.97, 44.61], [2.1, 1.81, 44.5], [2.11, 7.88, 44.42], [0.13, 1.87, 44.44], [0.07, 3.82, 44.3], [2.18, 5.95, 44.28], [7.16, 6.95, 43.34], [0.1, 1.94, 42.4], [2.17, 7.82, 42.39], [6.1, 1.88, 42.25], [4.12, 7.89, 42.25], [0.18, 5.82, 42.11], [6.06, 7.96, 42.11], [1.13, 0.88, 41.15], [0.18, 3.97, 40.22], [6.06, 1.8, 40.22], [6.1, 7.89, 40.07], [0.14, 5.89, 40.07], [0.09, 7.81, 39.93], [6.15, 5.97, 39.93], [7.1, 2.88, 38.99], [0.1, 5.95, 38.04], [6.15, 7.82, 38.04], [6.1, 5.89, 37.9], [0.14, 7.89, 37.89], [0.18, 1.81, 37.75], [2.09, 7.96, 37.75], [5.11, 0.88, 36.8], [0.18, 7.97, 35.87], [2.08, 1.8, 35.86], [2.13, 7.89, 35.72], [0.14, 1.88, 35.72], [0.09, 3.8, 35.57], [2.17, 5.97, 35.57], [7.05, 6.94, 34.66], [0.09, 1.95, 33.67], [2.19, 7.83, 33.64], [6.12, 1.85, 33.56], [4.14, 7.87, 33.58], [0.16, 5.81, 33.47], [6.03, 7.96, 33.35], [1.12, 0.93, 32.4], [0.17, 4.04, 31.37], [5.95, 1.86, 31.49], [6.08, 7.93, 31.04], [0.03, 6.0, 31.57], [0.09, 7.83, 31.17], [6.15, 5.99, 31.11], [6.73, 3.24, 30.42], [6.24, 0.21, 29.18], [7.93, 7.9, 28.6], [1.79, 7.7, 28.89]], "relaxed_positions_A": [[0.0, 0.51, 6.83], [1.99, 2.2, 7.18], [2.0, 6.34, 7.02], [3.97, 4.15, 7.06], [1.98, 2.36, 9.72], [3.98, 4.27, 9.74], [3.98, 0.23, 9.63], [1.99, 6.12, 9.84], [0.0, 4.28, 12.54], [1.99, 6.17, 12.62], [1.99, 2.16, 12.62], [3.98, 0.04, 12.7], [1.99, 6.25, 15.37], [3.98, 0.12, 15.45], [3.98, 4.13, 15.45], [1.99, 2.01, 15.53], [0.0, 0.21, 18.19], [1.99, 2.1, 18.27], [1.99, 6.1, 18.27], [3.98, 3.98, 18.35], [1.99, 2.18, 21.01], [3.98, 4.07, 21.09], [3.98, 0.06, 21.09], [1.99, 5.96, 21.17], [-0.0, 4.12, 23.83], [1.96, 6.04, 23.86], [2.0, 2.0, 23.85], [3.92, 7.93, 23.96], [1.93, 5.91, 26.8], [7.9, 7.97, 26.84], [0.3, 3.56, 26.37], [2.1, 1.92, 27.37], [3.98, 0.51, 6.83], [5.97, 2.2, 7.18], [5.98, 6.34, 7.02], [7.95, 4.15, 7.06], [5.96, 2.36, 9.72], [7.95, 4.27, 9.74], [0.01, 0.23, 9.63], [5.96, 6.12, 9.84], [3.98, 4.28, 12.54], [5.97, 6.17, 12.62], [5.97, 2.16, 12.62], [7.95, 0.04, 12.7], [5.97, 6.25, 15.37], [7.95, 0.12, 15.45], [7.95, 4.13, 15.45], [5.97, 2.01, 15.53], [3.98, 0.21, 18.19], [5.97, 2.1, 18.27], [5.97, 6.1, 18.27], [7.95, 3.98, 18.35], [5.97, 2.18, 21.01], [7.95, 4.07, 21.09], [7.95, 0.06, 21.09], [5.97, 5.96, 21.17], [3.94, 4.15, 23.85], [5.98, 6.04, 24.05], [5.96, 2.02, 24.03], [0.03, 7.88, 24.04], [5.83, 6.13, 26.86], [3.92, 0.08, 26.38], [3.95, 3.99, 26.79], [6.02, 1.93, 26.84], [4.45, 7.91, 48.75], [2.1, 4.24, 48.28], [3.82, 4.51, 48.32], [3.55, 7.34, 47.24], [4.1, 2.18, 46.36], [2.18, 3.97, 46.32], [2.29, 2.09, 45.97], [4.22, 4.08, 46.5], [4.3, 6.0, 46.02], [6.15, 4.15, 46.17], [1.12, 5.1, 45.11], [4.24, 4.09, 44.19], [6.12, 5.94, 44.08], [6.13, 3.99, 44.0], [4.15, 5.99, 44.02], [4.09, 7.95, 43.87], [6.2, 2.06, 43.85], [3.22, 3.06, 42.92], [4.12, 6.07, 41.97], [6.19, 3.94, 41.97], [2.17, 6.01, 41.83], [0.18, 4.0, 41.83], [4.2, 1.93, 41.69], [2.13, 4.07, 41.69], [5.15, 5.0, 40.73], [4.2, 8.09, 39.8], [2.13, 5.92, 39.8], [2.17, 4.0, 39.65], [4.16, 2.0, 39.65], [4.11, 3.92, 39.5], [2.21, 2.08, 39.5], [3.16, 7.01, 38.57], [4.12, 2.06, 37.62], [2.21, 3.94, 37.61], [2.17, 2.0, 37.47], [4.16, 4.0, 37.47], [4.2, 5.94, 37.33], [6.11, 4.07, 37.33], [1.18, 5.0, 36.37], [4.2, 4.09, 35.44], [6.1, 5.92, 35.44], [6.15, 4.0, 35.29], [4.16, 6.01, 35.29], [4.11, 7.93, 35.15], [6.19, 2.08, 35.15], [3.12, 3.04, 34.23], [4.12, 6.07, 33.31], [6.18, 3.96, 33.3], [2.17, 6.0, 33.14], [0.19, 4.0, 33.15], [4.2, 1.96, 33.03], [2.13, 4.05, 32.93], [5.19, 5.11, 32.05], [4.2, 0.12, 31.18], [2.12, 5.97, 31.19], [2.17, 4.02, 30.85], [4.13, 2.07, 31.13], [4.16, 3.98, 30.79], [2.28, 2.06, 30.74], [2.81, 7.43, 30.16], [2.21, 4.21, 28.92], [4.12, 4.1, 28.86], [6.01, 3.88, 28.48], [0.48, 3.9, 48.75], [6.07, 0.24, 48.28], [7.8, 0.5, 48.32], [7.53, 3.33, 47.24], [0.12, 6.19, 46.36], [6.16, 7.97, 46.32], [6.26, 6.1, 45.97], [0.25, 8.09, 46.5], [0.33, 1.99, 46.02], [2.17, 0.14, 46.17], [5.1, 1.09, 45.11], [0.27, 8.09, 44.19], [2.14, 1.93, 44.08], [2.15, 8.0, 44.0], [0.18, 1.99, 44.02], [0.11, 3.94, 43.87], [2.22, 6.07, 43.85], [7.2, 7.07, 42.92], [0.14, 2.06, 41.97], [2.21, 7.94, 41.97], [6.15, 2.0, 41.83], [4.16, 8.01, 41.83], [0.22, 5.94, 41.69], [6.11, 8.08, 41.69], [1.18, 1.0, 40.73], [0.23, 4.09, 39.8], [6.1, 1.91, 39.8], [6.15, 8.01, 39.65], [0.18, 6.01, 39.65], [0.14, 7.93, 39.5], [6.19, 6.09, 39.5], [7.14, 3.0, 38.57], [0.14, 6.07, 37.62], [6.19, 7.94, 37.61], [6.15, 6.01, 37.47], [0.18, 8.01, 37.47], [0.22, 1.93, 37.33], [2.13, 8.08, 37.33], [5.15, 1.0, 36.37], [0.23, 8.09, 35.44], [2.13, 1.91, 35.44], [2.17, 8.01, 35.29], [0.18, 2.0, 35.29], [0.14, 3.92, 35.15], [2.21, 6.09, 35.15], [7.11, 7.04, 34.23], [0.15, 2.05, 33.3], [2.2, 7.97, 33.29], [6.16, 2.0, 33.14], [4.16, 8.01, 33.16], [0.21, 5.96, 33.01], [6.11, 8.07, 32.94], [1.18, 1.07, 31.99], [0.22, 4.1, 31.15], [6.11, 2.0, 31.17], [6.16, 8.04, 30.87], [0.14, 6.09, 31.08], [0.15, 7.98, 30.74], [6.22, 6.09, 30.79], [6.81, 3.43, 30.06], [6.16, 0.26, 28.95], [7.96, 7.91, 28.59], [1.91, 7.7, 28.62]], "largest_force_eV_per_A": 0.072}, "notes_on_the_results": {"warnings": ["Alone, the slab of ZnCr₂O₄ has states deep in its gap, as a face that isn't fully reconstructed does. Its bare levels, the dipole and the work may therefore be far from a real surface's, and so may the line-up where the crystals hardly bond.", "Alone, the slab of ZnCr₂O₄ has rearranged, moving an atom of Cr by 1.3 Å. Its bare levels are that slab's, and the work is measured against it."]}, "run_times": ["structure search with the learned potential PET-MAD and D3 (190 atoms): 399 s on 16 vCPUs (Intel Xeon).", "r²SCAN+rVV10 potentials and edges of a bulk crystal in our DFT code, 2 runs (4 to 14 atoms): 5 to 23 s each on 16 vCPUs (AMD EPYC).", "HSE06 band edges of a bulk crystal in our DFT code, 2 runs (4 to 14 atoms): 5 to 87 s each on 16 vCPUs (AMD EPYC).", "r²SCAN+rVV10 relaxation of a slab in our DFT code, 8 runs (64 to 190 atoms): 62 to 3,804 s each on 16 vCPUs (AMD EPYC, Intel Xeon).", "r²SCAN+rVV10 single point of a slab in our DFT code, 2 runs (190 atoms): 813 to 831 s each on 60 vCPUs (AMD EPYC, Intel Xeon).", "r²SCAN+rVV10 single point of a slab in our DFT code, 3 runs (64 to 126 atoms): 39 to 326 s each on 16 vCPUs (AMD EPYC)."]}